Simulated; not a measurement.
{"material": "I4₁/amd Mo₂N(101) on P6₃/mmc CuAlO₂(11-20)", "family": "metals on semiconductors and insulators", "design": {"substrate": "CuAlO2 P6_3/mmc", "film": "Mo2N", "fit": 1}, "method": "One abrupt interface between two stoichiometric slabs in vacuum, at 0 K, with the film strained to the substrate. Indices are on the axes of each space group's standard setting. Each crystal was relaxed beforehand in r²SCAN+rVV10 in VASP. The learned potential PET-MAD ranked its faces and endings, and with D3 chose the arrangement, and but for magnetic metals and some other magnets set the film's thinning and inner displacements and each slab's far face, which DFT holds as they are. r²SCAN+rVV10 in our DFT code (PAW, 480 eV, dipole correction) relaxed up to 6 Å on each side of the interface, and the same atoms of each slab alone, for up to three pairs of endings. The values are those of the pair with the highest work of separation less the cost of its two cuts, which is the potential's less what the bare slabs gain in DFT. Band edges are those of the unstrained bulk crystals in HSE06, plus any spin–orbit shift from r²SCAN in VASP, lined up by the atoms' potentials in each slab's middle, and followed to the interface along any field there.", "check_against_measurements": {"summary": "The barriers were compared with published measurements on 249 pairs, whatever face was measured and with a pair's two barriers related by its measured gap, and were 0.45 eV off for electrons and 0.53 for holes (root mean square), with the largest misses on wide gaps. Their differences between two substrates under one metal beat predicting none, though for electrons only narrowly without the gaps of over 5 eV, but those between two metals on one substrate didn't: they were 0.44 eV off against 0.38, though 70% of those measured at 0.2 eV or more had the right sign. The works were compared with those of 62 pairs, mostly from liquid drops on ceramics or glass and then raised by 28% (the median by which the solid metals' calculated surface energies exceed their liquids' measured surface tensions), and were 0.76 J/m² too high on average, most of all on nitrides, SiC and diamond, and their differences were worse than predicting none (1.04 against 0.54 J/m²). The dipole is unchecked. Where two metals' barriers were calculated to differ by 0.65 eV or more, the measured difference was typically a third of that, so a ranking of metals is the calculation's, and may not hold in real contacts. The 25 electron barriers that were calculated at 0.6 eV or less, with 1.5 eV or more for holes, were 0.5 eV too low on average. About a fifth of the library was added after this comparison: most of its magnets, ordered alloys and semimetals, every crystal of over 24 atoms, and those with Pr, Nd or a noble gas. Eleven electron barriers with those metals, seven of them Cr's, were then 0.77 eV off, or 0.43 without Cr on BN, which was 2.2 eV too low. Three more were stopped unfinished.", "properties": {"electron barrier": {"bar": "missed, with an error in a change of substrate of 0.63 eV, against a bar of 0.40 and 1.31 for predicting no change", "least_change_taken_as_resolved": "0.65 eV"}, "hole barrier": {"bar": "missed, with an error in a change of substrate of 0.80 eV, against a bar of 0.40 and 1.71 for predicting no change", "least_change_taken_as_resolved": "0.8 eV"}}, "failed": {"a barrier's change between two metals on one substrate": "an error of 0.44 eV, against a bar of 0.40 and 0.38 for predicting no change", "work of separation": "an error in a change of 1.04 J/m², against a bar of 0.45 and 0.54 for predicting no change"}}, "known_limit": "Against measurements of liquid metals on crystals with a gap, this method's works of separation did worse than predicting no change. They are those of ideal, clean faces, and can be many times the measured ones, above all on diamond, SiC and nitrides.", "warnings": ["Nothing tests how far the two crystals would react in time, or whether this interface could be grown. Other faces, endings or oxygen contents can give very different values."], "caution": "Some of these results are doubtful; see the notes after them.", "substrate": {"formula": "CuAlO2", "space_group": "P6_3/mmc", "lattice_lengths_A": [2.834, 2.834, 11.297], "face": "(11-20)", "cells_in_the_ending": 1, "outer_planes_before_relaxing": "Cu₂Al₂O₄, Cu₂Al₂O₄ at 1.4 Å, Cu₂Al₂O₄ at 2.8 Å", "on_the_relaxed_bare_face": "each element's outermost atom lies at a depth of 0.0 Å for O, 0.1 Å for Cu and 0.3 Å for Al", "hse06_gap_eV": 3.5, "r2scan_rvv10_gap_without_spin_orbit_coupling_eV": 2.26, "spin_orbit_coupling_included": true, "bare_ionisation_energy_eV": 5.6, "bare_electron_affinity_eV": 2.09}, "film": {"formula": "Mo2N", "space_group": "I4_1/amd", "lattice_lengths_A": [4.255, 4.255, 7.913], "face": "(101)", "cells_in_the_ending": 1, "outer_planes_before_relaxing": "Mo, Mo at 0.8 Å, MoN at 1.8 Å, MoN at 2.8 Å", "on_the_relaxed_bare_face": "each element's outermost atom lies at a depth of 0.0 Å for Mo and 1.2 Å for N", "note": "The lattice lengths are the unstrained crystal's, and the bare levels the strained film's.", "bare_work_function_eV": 3.56}, "fit": "3 cells of Mo₂N(101) on 1 of CuAlO₂(11-20), with [11-1] along [1-100], in 55.4 Å² and 176 atoms; the film is strained by +0.5% and −3.8% in the plane and +1.8% along its normal", "values": {"electron_barrier_eV": 1.59, "hole_barrier_eV": 1.91, "work_of_separation_J_per_m2": 2.44, "shortest_distance_across_A": 1.99, "interface_dipole_eV": -0.13}, "standard_errors": {}, "definitions": {"electron_barrier_eV": "The substrate's conduction edge less the Fermi level.", "hole_barrier_eV": "The Fermi level less the substrate's valence edge.", "work_of_separation_J_per_m2": "The energy to part the interface into two relaxed slabs, with the film still strained.", "shortest_distance_across_A": "The shortest distance between an atom of the substrate and one of the film.", "interface_dipole_eV": "How far joining raises the film's levels against the substrate's, from where a common vacuum level puts them."}, "search": ["the learned potential PET-MAD, with D3's dispersion, relaxed 30 placings of 3 pairs of endings, and has a work of separation of 2.62 J/m² for this one", "CuAlO₂ ends, before relaxing and in one cell of its face, in Cu₂Al₂O₄, Cu₂Al₂O₄ at 1.4 Å, Cu₂Al₂O₄ at 2.8 Å", "Mo₂N ends, before relaxing and in one cell of its face, in Mo, Mo at 0.8 Å, MoN at 1.8 Å, MoN at 2.8 Å"], "other_endings": ["in the same DFT with Mo₂N ending in MoN, Mo at 1.0 Å, Mo at 1.8 Å, MoN at 2.8 Å, which ranks 0.40 J/m² behind: electron barrier 1.69 eV, hole barrier 1.82 eV, dipole +0.15 eV and work of separation 1.64 J/m², with a bare work function of 3.93 eV for Mo₂N and N–Al nearest across (its joined cell's furthest atom, of Mo, moved 0.48 Å)", "in the same DFT with Mo₂N ending in MoN, MoN at 1.0 Å, Mo at 2.0 Å, Mo at 2.8 Å, which ranks 0.80 J/m² behind: electron barrier 1.59 eV, hole barrier 1.92 eV, dipole +0.29 eV and work of separation 1.59 J/m², with a bare work function of 3.97 eV for Mo₂N and N–Al nearest across (its joined cell's furthest atom, of Mo, moved 0.41 Å)"], "bonding": "shortest distance across 1.99 Å (Mo–O, the film's atom first); contacts within 1.17 times their covalent radii and 0.7 Å of both atoms' shortest: Mo–O 7.2 per nm² at 1.99–2.32 Å, Mo–Cu 12.6 per nm² at 2.58–2.82 Å, Mo–Al 5.4 per nm² at 2.62–2.88 Å", "structure": {"cell_A": [[4.908, 0.0, 0.0], [0.0, 11.297, 0.0], [0.0, 0.0, 46.08]], "symbols": "Cu Cu Al Al O O O O Cu Cu Al Al O O O O Cu Cu Al Al O O O O Cu Cu Al Al O O O O Cu Cu Al Al O O O O Cu Cu Al Al O O O O Cu Cu Al Al O O O O Cu Cu Al Al O O O O Cu Cu Al Al O O O O Cu Cu Al Al O O O O Cu Cu Al Al O O O O Cu Cu Al Al O O O O Cu Cu Al Al O O O O Mo N N Mo Mo Mo Mo N N Mo Mo Mo Mo N N Mo Mo Mo Mo N N Mo Mo Mo Mo N N Mo Mo Mo Mo N N Mo Mo Mo Mo N N Mo Mo Mo Mo N N Mo Mo Mo Mo N N Mo Mo Mo Mo N N Mo Mo Mo Mo N N Mo Mo Mo Mo N N Mo Mo Mo", "substrate_atoms": 104, "positions_from_the_learned_potential_A": [[3.48, 2.82, 6.7], [1.43, 8.47, 6.7], [0.0, 11.29, 6.89], [0.0, 5.64, 6.89], [3.46, 0.96, 6.63], [1.45, 10.33, 6.64], [1.45, 6.6, 6.63], [3.46, 4.68, 6.64], [0.85, 2.82, 8.17], [4.05, 8.47, 8.17], [2.45, 11.3, 7.97], [2.45, 5.65, 7.97], [0.88, 0.99, 8.12], [4.03, 10.31, 8.12], [4.03, 6.63, 8.12], [0.87, 4.66, 8.13], [3.29, 2.82, 9.51], [1.62, 8.47, 9.51], [4.91, 11.3, 9.57], [4.91, 5.65, 9.57], [3.29, 0.96, 9.5], [1.62, 10.34, 9.5], [1.62, 6.61, 9.5], [3.28, 4.69, 9.5], [0.82, 2.82, 10.95], [4.09, 8.47, 10.95], [2.45, 0.0, 10.92], [2.45, 5.65, 10.92], [0.82, 0.97, 10.95], [4.09, 10.33, 10.95], [4.09, 6.62, 10.95], [0.82, 4.68, 10.95], [3.27, 2.82, 12.36], [1.64, 8.47, 12.36], [4.91, 0.0, 12.36], [4.91, 5.65, 12.36], [3.27, 0.96, 12.36], [1.64, 10.33, 12.36], [1.64, 6.61, 12.36], [3.27, 4.69, 12.36], [0.82, 2.82, 13.78], [4.09, 8.47, 13.78], [2.45, 0.0, 13.78], [2.45, 5.65, 13.78], [0.82, 0.96, 13.78], [4.09, 10.33, 13.78], [4.09, 6.61, 13.78], [0.82, 4.69, 13.78], [3.27, 2.82, 15.19], [1.64, 8.47, 15.19], [4.91, 0.0, 15.19], [4.91, 5.65, 15.19], [3.27, 0.96, 15.19], [1.64, 10.33, 15.19], [1.64, 6.61, 15.19], [3.27, 4.69, 15.19], [0.82, 2.82, 16.61], [4.09, 8.47, 16.61], [2.45, 0.0, 16.61], [2.45, 5.65, 16.61], [0.82, 0.96, 16.61], [4.09, 10.33, 16.61], [4.09, 6.61, 16.61], [0.82, 4.69, 16.61], [3.27, 2.82, 18.03], [1.64, 8.47, 18.03], [4.91, 0.0, 18.03], [4.91, 5.65, 18.03], [3.27, 0.96, 18.03], [1.64, 10.33, 18.03], [1.64, 6.61, 18.03], [3.27, 4.69, 18.03], [0.82, 2.84, 19.45], [4.09, 8.46, 19.44], [2.47, 11.29, 19.41], [2.44, 5.64, 19.47], [0.83, 0.98, 19.43], [4.1, 10.32, 19.41], [4.08, 6.6, 19.49], [0.81, 4.69, 19.49], [3.27, 2.82, 20.86], [1.62, 8.46, 20.82], [0.02, 11.3, 20.78], [4.87, 5.64, 20.93], [3.3, 0.95, 20.83], [1.65, 10.31, 20.82], [1.6, 6.61, 20.95], [3.24, 4.69, 20.91], [0.87, 2.82, 22.34], [4.1, 8.42, 22.38], [2.48, 11.21, 22.23], [2.39, 5.72, 22.39], [0.89, 0.94, 22.24], [4.12, 10.25, 22.16], [4.06, 6.59, 22.42], [0.8, 4.69, 22.42], [3.42, 2.76, 23.52], [3.0, 9.26, 24.72], [0.11, 11.13, 23.48], [4.84, 5.58, 23.89], [3.42, 0.91, 23.46], [1.66, 10.23, 23.62], [1.53, 6.67, 23.94], [3.24, 4.61, 23.6], [4.03, 9.76, 39.21], [4.85, 7.87, 39.45], [2.32, 9.0, 38.6], [3.22, 7.15, 38.4], [0.77, 8.26, 37.54], [3.32, 9.46, 36.67], [1.0, 10.64, 35.76], [1.65, 8.68, 35.59], [4.21, 9.84, 34.8], [4.87, 7.89, 34.58], [2.56, 9.08, 33.72], [0.17, 10.25, 32.86], [4.4, 7.67, 31.99], [3.46, 9.5, 31.78], [1.11, 10.68, 30.98], [1.8, 8.74, 30.77], [4.33, 9.87, 29.93], [3.46, 7.3, 29.02], [1.06, 8.41, 28.04], [0.38, 10.37, 27.96], [4.31, 7.62, 26.96], [3.52, 9.53, 27.27], [0.85, 10.61, 25.96], [0.42, 8.06, 25.24], [2.39, 2.23, 39.21], [3.22, 0.34, 39.45], [0.68, 1.46, 38.6], [1.59, 10.91, 38.4], [4.04, 0.73, 37.54], [1.68, 1.92, 36.67], [4.27, 3.11, 35.76], [0.01, 1.15, 35.59], [2.57, 2.31, 34.8], [3.24, 0.36, 34.58], [0.92, 1.55, 33.72], [3.44, 2.72, 32.86], [2.76, 0.14, 31.99], [1.82, 1.97, 31.78], [4.38, 3.15, 30.98], [0.16, 1.21, 30.77], [2.69, 2.35, 29.96], [1.96, 11.03, 29.1], [4.34, 0.85, 28.15], [3.73, 2.83, 28.13], [2.56, 0.06, 27.05], [1.99, 2.01, 27.34], [4.43, 3.0, 26.23], [3.54, 0.75, 25.44], [0.76, 5.99, 39.21], [1.58, 4.11, 39.45], [3.95, 5.23, 38.6], [4.86, 3.38, 38.4], [2.4, 4.5, 37.54], [0.05, 5.69, 36.67], [2.63, 6.87, 35.76], [3.28, 4.92, 35.59], [0.94, 6.08, 34.8], [1.6, 4.13, 34.58], [4.19, 5.32, 33.72], [1.81, 6.49, 32.86], [1.13, 3.91, 31.99], [0.18, 5.74, 31.78], [2.74, 6.91, 30.98], [3.44, 4.97, 30.77], [1.09, 6.17, 29.88], [0.42, 3.6, 29.14], [2.81, 4.7, 28.18], [1.89, 6.53, 27.85], [1.19, 3.93, 27.14], [0.19, 5.7, 26.76], [2.64, 6.83, 25.9], [2.42, 4.29, 25.46]], "relaxed_positions_A": [[3.48, 2.82, 6.7], [1.43, 8.47, 6.7], [0.0, 11.29, 6.89], [0.0, 5.64, 6.89], [3.46, 0.96, 6.63], [1.45, 10.33, 6.64], [1.45, 6.6, 6.63], [3.46, 4.68, 6.64], [0.85, 2.82, 8.17], [4.05, 8.47, 8.17], [2.45, 11.3, 7.97], [2.45, 5.65, 7.97], [0.88, 0.99, 8.12], [4.03, 10.31, 8.12], [4.03, 6.63, 8.12], [0.87, 4.66, 8.13], [3.29, 2.82, 9.51], [1.62, 8.47, 9.51], [4.91, 11.3, 9.57], [4.91, 5.65, 9.57], [3.29, 0.96, 9.5], [1.62, 10.34, 9.5], [1.62, 6.61, 9.5], [3.28, 4.69, 9.5], [0.82, 2.82, 10.95], [4.09, 8.47, 10.95], [2.45, 0.0, 10.92], [2.45, 5.65, 10.92], [0.82, 0.97, 10.95], [4.09, 10.33, 10.95], [4.09, 6.62, 10.95], [0.82, 4.68, 10.95], [3.27, 2.82, 12.36], [1.64, 8.47, 12.36], [4.91, 0.0, 12.36], [4.91, 5.65, 12.36], [3.27, 0.96, 12.36], [1.64, 10.33, 12.36], [1.64, 6.61, 12.36], [3.27, 4.69, 12.36], [0.82, 2.82, 13.78], [4.09, 8.47, 13.78], [2.45, 0.0, 13.78], [2.45, 5.65, 13.78], [0.82, 0.96, 13.78], [4.09, 10.33, 13.78], [4.09, 6.61, 13.78], [0.82, 4.69, 13.78], [3.27, 2.82, 15.19], [1.64, 8.47, 15.19], [4.91, 0.0, 15.19], [4.91, 5.65, 15.19], [3.27, 0.96, 15.19], [1.64, 10.33, 15.19], [1.64, 6.61, 15.19], [3.27, 4.69, 15.19], [0.82, 2.82, 16.61], [4.09, 8.47, 16.61], [2.45, 0.0, 16.61], [2.45, 5.65, 16.61], [0.82, 0.96, 16.61], [4.09, 10.33, 16.61], [4.09, 6.61, 16.61], [0.82, 4.69, 16.61], [3.27, 2.82, 18.03], [1.64, 8.47, 18.03], [4.91, 0.0, 18.03], [4.91, 5.65, 18.03], [3.27, 0.96, 18.03], [1.64, 10.33, 18.03], [1.64, 6.61, 18.03], [3.27, 4.69, 18.03], [0.82, 2.84, 19.45], [4.09, 8.46, 19.44], [2.47, 11.29, 19.42], [2.44, 5.64, 19.48], [0.83, 0.98, 19.42], [4.1, 10.32, 19.4], [4.08, 6.6, 19.49], [0.8, 4.69, 19.48], [3.27, 2.81, 20.89], [1.62, 8.45, 20.81], [0.03, 11.29, 20.79], [4.86, 5.63, 20.94], [3.3, 0.94, 20.83], [1.65, 10.3, 20.79], [1.59, 6.6, 20.95], [3.23, 4.68, 20.91], [0.87, 2.8, 22.32], [4.1, 8.41, 22.38], [2.49, 11.19, 22.22], [2.38, 5.69, 22.4], [0.89, 0.92, 22.23], [4.12, 10.24, 22.15], [4.04, 6.58, 22.41], [0.79, 4.68, 22.39], [3.44, 2.74, 23.61], [2.91, 9.22, 24.71], [0.12, 11.11, 23.48], [4.83, 5.55, 23.87], [3.42, 0.87, 23.48], [1.64, 10.17, 23.55], [1.53, 6.6, 23.99], [3.23, 4.6, 23.61], [3.99, 9.77, 39.24], [4.82, 7.88, 39.48], [2.28, 9.01, 38.63], [3.19, 7.16, 38.43], [0.73, 8.27, 37.57], [3.29, 9.47, 36.7], [0.96, 10.65, 35.8], [1.62, 8.69, 35.62], [4.17, 9.85, 34.83], [4.84, 7.9, 34.62], [2.53, 9.09, 33.75], [0.14, 10.26, 32.89], [4.36, 7.68, 32.02], [3.42, 9.51, 31.81], [1.07, 10.69, 31.02], [1.77, 8.75, 30.8], [4.29, 9.9, 29.95], [3.46, 7.3, 29.04], [1.1, 8.45, 28.12], [0.34, 10.36, 27.97], [4.35, 7.66, 27.01], [3.49, 9.56, 27.21], [0.9, 10.69, 26.0], [0.46, 8.11, 25.3], [2.36, 2.24, 39.24], [3.18, 0.35, 39.48], [0.65, 1.48, 38.63], [1.55, 10.92, 38.43], [4.01, 0.74, 37.57], [1.65, 1.93, 36.7], [4.24, 3.12, 35.8], [-0.02, 1.16, 35.62], [2.54, 2.32, 34.83], [3.2, 0.37, 34.62], [0.89, 1.56, 33.75], [3.41, 2.73, 32.89], [2.73, 0.15, 32.02], [1.79, 1.98, 31.81], [4.35, 3.16, 31.02], [0.13, 1.22, 30.8], [2.67, 2.36, 29.98], [1.93, 11.05, 29.13], [4.38, 0.9, 28.19], [3.72, 2.86, 28.15], [2.61, 0.13, 27.12], [1.97, 2.06, 27.33], [4.41, 3.04, 26.24], [3.57, 0.74, 25.46], [0.72, 6.0, 39.24], [1.55, 4.12, 39.48], [3.92, 5.24, 38.63], [4.83, 3.39, 38.43], [2.37, 4.51, 37.57], [0.01, 5.7, 36.7], [2.6, 6.88, 35.8], [3.25, 4.93, 35.62], [0.9, 6.09, 34.83], [1.57, 4.14, 34.62], [4.16, 5.33, 33.75], [1.78, 6.5, 32.89], [1.09, 3.92, 32.02], [0.15, 5.75, 31.81], [2.71, 6.92, 31.02], [3.4, 4.98, 30.8], [1.05, 6.18, 29.89], [0.43, 3.61, 29.17], [2.82, 4.72, 28.18], [1.79, 6.52, 27.9], [1.16, 3.98, 27.18], [0.14, 5.72, 26.74], [2.64, 6.9, 26.0], [2.33, 4.34, 25.48]], "largest_force_eV_per_A": 0.074}, "notes_on_the_results": {"warnings": ["The joined cell has rearranged, moving an atom of Cu in CuAlO₂ by 1.8 Å, and another search could end elsewhere.", "The crystals have begun to react or mix, and the values include that. These atoms have lost at least half of their shortest bonds to their own crystal, and are bonded to the other: 1 Cu of CuAlO₂ (from O to Mo)."]}, "run_times": ["structure search with the learned potential PET-MAD and D3 (176 atoms): 619 s on 16 vCPUs (AMD EPYC).", "r²SCAN+rVV10 potentials and edges of a bulk crystal in our DFT code (8 atoms): 6 s on 16 vCPUs (Intel Xeon).", "HSE06 band edges of a bulk crystal in our DFT code (8 atoms): 10 s on 16 vCPUs (Intel Xeon).", "r²SCAN+rVV10 relaxation of a slab in our DFT code, 7 runs (72 to 176 atoms): 73 to 1,861 s each on 16 vCPUs (AMD EPYC, Intel Xeon).", "r²SCAN+rVV10 single point of a slab in our DFT code, 3 runs (176 atoms): 378 to 466 s each on 60 vCPUs (Intel Xeon).", "r²SCAN+rVV10 single point of a slab in our DFT code, 4 runs (72 to 104 atoms): 98 to 236 s each on 16 vCPUs (AMD EPYC, Intel Xeon)."]}